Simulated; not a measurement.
{"formula": "Ti8Ir7Al15", "space_group": "Imm2", "property": "Bader charges", "method": {"name": "r²SCAN, with Bader's analysis of the density", "program": "our DFT code", "known_error": "In our tests on over 100 crystals, our DFT code's and VASP's mean charges of an element differed by 0.01 e in the median, and by about 0.3 e at most, in perchlorates, where our DFT code's match a calculation with all the electrons."}, "notes": ["Sites are numbered by element in the order of the structure's list, and are given only where an element's atoms differ by 0.05 e or more.", "A Bader charge is not an oxidation state: in a salt it's usually smaller, and in an alloy it also counts how the atoms share the space.", "Our own script averages the atoms' charges, and gives any maximum of the density on a bond between two like atoms of a non-metal or metalloid to those atoms.", "Electrons between the atoms, as in an electride, count as an atom's unless the density has a maximum there.", "The values leave out spin–orbit coupling."], "structure": {"cell": {"a": 8.598, "b": 8.622, "c": 12.168}, "sites": [["Ti", "2a", 0, 0, 0], ["Ti", "2a", 0, 0, 0.424], ["Ti", "4c", 0.2439, 0, 0.5962], ["Ti", "8e", 0.2132, 0.2114, 0.2212], ["Ir", "2a", 0, 0, 0.7162], ["Ir", "2b", 0, 0.5, 0.2142], ["Ir", "2b", 0, 0.5, 0.7165], ["Ir", "8e", 0.2501, 0.2518, 0.967], ["Al", "2a", 0, 0, 0.2128], ["Al", "4c", 0.2436, 0, 0.8387], ["Al", "4c", 0.307, 0, 0.0626], ["Al", "4c", 0.3117, 0, 0.3716], ["Al", "4d", 0, 0.2421, 0.8387], ["Al", "4d", 0, 0.2439, 0.5953], ["Al", "4d", 0, 0.3029, 0.0639], ["Al", "4d", 0, 0.312, 0.372]], "relaxed_in": "r²SCAN", "starting_structure": "a guess, made by putting other elements into another crystal's structure, and relaxing or resizing it with learned potentials"}, "values": {"mean_charges_e": {"Ti": 1.26, "Ir": -4.71, "Al": 1.53}, "charges_of_unlike_sites_e": {"Ti1": 1.2, "Ti2": 1.22, "Ti3": 1.41, "Ti4": 1.21, "Ir1": -4.23, "Ir2": -4.49, "Ir3": -5.06, "Ir4": -4.8, "Al1": -1.26, "Al2": 1.82, "Al3": 1.64, "Al4": 1.65, "Al5": 1.91, "Al6": 1.85, "Al7": 1.6, "Al8": 1.62}, "mean_basin_volumes_Å3": {"Ti": 10.9, "Ir": 34.8, "Al": 8.0}}, "ground_state": {"method": "r²SCAN", "program": "our DFT code", "energy_above_hull_meV_per_atom": 0, "magnetic_order": "none"}, "run_times": {"this_property": ["Our DFT code, r²SCAN single point with Bader charges (30 atoms, 192 k-points): 56 s on 16 vCPUs (Intel Xeon)."]}}